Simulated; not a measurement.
{"material": "F-43m GaP(110) on I-4 ZnIn₂Se₄(100)", "family": "junctions of semiconductors and insulators", "design": {"substrate": "ZnIn2Se4", "film": "GaP", "fit": 1}, "method": "One abrupt interface between two stoichiometric slabs in vacuum, at 0 K, with the film strained to the substrate. Indices are on the axes of each space group's standard setting. Each crystal was relaxed beforehand in r²SCAN+rVV10 in VASP. The learned potential PET-MAD ranked its faces and endings, and with D3 chose the arrangement, and but for magnetic metals and some other magnets set the film's thinning and inner displacements and each slab's far face, which DFT holds as they are. r²SCAN+rVV10 in our DFT code (PAW, 480 eV, dipole correction) relaxed up to 6 Å on each side of the interface, and the same atoms of each slab alone, for up to three pairs of endings. The values are those of the pair with the highest work of separation less the cost of its two cuts, which is the potential's less what the bare slabs gain in DFT. Band edges are those of the unstrained bulk crystals in HSE06, plus any spin–orbit shift from r²SCAN in VASP, lined up by the atoms' potentials in each slab's middle, and followed to the interface along any field there.", "check_against_measurements": {"summary": "The valence offsets were compared with published measurements on 103 pairs, whatever face was measured, and the conduction offsets on 40, many of them derived from measured gaps. They were 0.91 and 0.93 eV off (root mean square). Half of the valence offsets were within 0.38 eV, but 19 missed by over 1 eV, and the worst by 3.9 eV. Sorted afterwards, those with a face that is said to be made neutral by a partly filled plane, or with a warning of a field, did no better than predicting no change, and those with a gap of over 6 eV were about 1.2 eV off. The work and the dipole are unchecked. About a fifth of the library was added after this comparison: most of its magnets, ordered alloys and semimetals, every crystal of over 24 atoms, and those with Pr, Nd or a noble gas.", "properties": {"valence offset": {"bar": "missed, with a mean error in a change of 0.92 eV, against a bar of 0.35 and 1.76 for predicting no change", "least_change_taken_as_resolved": "0.95 eV"}, "conduction offset": {"bar": "missed, with a mean error in a change of 0.70 eV, against a bar of 0.35 and 1.42 for predicting no change", "least_change_taken_as_resolved": "0.95 eV"}}}, "known_limit": "Our DFT code often warns that a k-mesh, which is shifted off Γ, lacks the crystal's symmetry. For 107 bulk crystals with that warning, the HSE06 gaps were within 0.1 eV of VASP's. Its effect on the slabs is untested.", "warnings": ["Nothing tests how far the two crystals would react in time, or whether this interface could be grown. Other faces, endings or oxygen contents can give very different values."], "caution": "Some of these results are doubtful; see the notes after them.", "substrate": {"formula": "ZnIn2Se4", "space_group": "I-4", "lattice_lengths_A": [5.704, 5.704, 11.548], "face": "(100)", "cells_in_the_ending": 1, "outer_planes_before_relaxing": "Se₂, ZnIn₂ at 1.6 Å, Se₃ at 3.0 Å (the cut goes through a plane of Se₃, and leaves it partly filled, with Se₂)", "on_the_relaxed_bare_face": "each element's outermost atom lies at a depth of 0.0 Å for Se, 1.3 Å for In and 2.0 Å for Zn", "hse06_gap_eV": 1.82, "r2scan_rvv10_gap_without_spin_orbit_coupling_eV": 1.47, "spin_orbit_coupling_included": true, "bare_ionisation_energy_eV": 6.76, "bare_electron_affinity_eV": 4.95}, "film": {"formula": "GaP", "space_group": "F-43m", "lattice_lengths_A": [5.434, 5.434, 5.434], "face": "(110)", "cells_in_the_ending": 1, "outer_planes_before_relaxing": "GaP, GaP at 1.9 Å", "on_the_relaxed_bare_face": "each element's outermost atom lies at a depth of 0.0 Å for P and 0.6 Å for Ga", "note": "The lattice lengths are the unstrained crystal's, and the bare levels the strained film's.", "hse06_gap_eV": 2.21, "r2scan_rvv10_gap_without_spin_orbit_coupling_eV": 1.79, "spin_orbit_coupling_included": true, "bare_ionisation_energy_eV": 5.83, "bare_electron_affinity_eV": 3.61}, "fit": "3 cells of GaP(110) on 1 of ZnIn₂Se₄(100), with [001] along [010], in 65.9 Å² and 116 atoms; the film is strained by +5.0% and +0.2% in the plane and −1.5% along its normal", "values": {"valence_offset_eV": 0.21, "conduction_offset_eV": 0.61, "work_of_separation_J_per_m2": 0.57, "shortest_distance_across_A": 2.26, "interface_dipole_eV": -0.72, "alignment": "staggered (type II), with the lower conduction edge in ZnIn₂Se₄ and the higher valence edge in GaP"}, "standard_errors": {}, "definitions": {"valence_offset_eV": "The film's valence edge less the substrate's.", "conduction_offset_eV": "The film's conduction edge less the substrate's.", "work_of_separation_J_per_m2": "The energy to part the interface into two relaxed slabs, with the film still strained.", "shortest_distance_across_A": "The shortest distance between an atom of the substrate and one of the film.", "interface_dipole_eV": "How far joining raises the film's levels against the substrate's, from where a common vacuum level puts them."}, "search": ["the learned potential PET-MAD, with D3's dispersion, relaxed 32 placings, and has a work of separation of 0.55 J/m² for this one", "ZnIn₂Se₄ ends, before relaxing and in one cell of its face, in Se₂, ZnIn₂ at 1.6 Å, Se₃ at 3.0 Å (the cut goes through a plane of Se₃, and leaves it partly filled, with Se₂)", "GaP ends, before relaxing and in one cell of its face, in GaP, GaP at 1.9 Å"], "other_endings": [], "bonding": "shortest distance across 2.26 Å (P–Se, the film's atom first); contacts within 1.17 times their covalent radii and 0.7 Å of both atoms' shortest: P–Se 1.5 per nm² at 2.26 Å, Ga–Se 1.5 per nm² at 2.39 Å, P–Zn 1.5 per nm² at 2.60 Å, Ga–In 1.5 per nm² at 2.70 Å", "structure": {"cell_A": [[5.704, 0.0, 0.0], [0.0, 11.548, 0.0], [0.0, 0.0, 56.0]], "symbols": "Se Se Zn In In Se Se Se Se Zn In In Se Se Se Se Zn In In Se Se Se Se Zn In In Se Se Se Se Zn In In Se Se Se Se Zn In In Se Se Se Se Zn In In Se Se Se Se Zn In In Se Se Ga P Ga P Ga P Ga P Ga P Ga P Ga P Ga P Ga P Ga P Ga P Ga P Ga P Ga P Ga P Ga P Ga P Ga P Ga P Ga P Ga P Ga P Ga P Ga P Ga P Ga P Ga P Ga P Ga P Ga P", "substrate_atoms": 56, "positions_from_the_learned_potential_A": [[4.33, 10.2, 7.2], [1.54, 7.04, 7.25], [2.51, 6.18, 9.16], [3.22, 11.06, 9.25], [0.02, 8.53, 8.56], [1.35, 4.26, 10.12], [4.47, 1.53, 10.25], [4.18, 7.36, 10.4], [1.33, 9.95, 10.49], [0.01, 0.02, 11.78], [5.69, 5.77, 11.77], [2.84, 2.9, 11.76], [4.2, 10.03, 13.0], [1.62, 7.29, 13.12], [1.23, 1.52, 13.27], [4.35, 4.26, 13.39], [2.85, 5.77, 14.62], [2.85, 0.0, 14.62], [5.7, 8.66, 14.62], [1.35, 4.26, 15.85], [4.48, 1.52, 15.97], [4.08, 7.29, 16.12], [1.5, 10.03, 16.24], [5.7, 0.0, 17.47], [5.7, 5.77, 17.47], [2.85, 2.89, 17.47], [4.2, 10.03, 18.7], [1.62, 7.29, 18.82], [1.23, 1.52, 18.97], [4.35, 4.26, 19.09], [2.85, 5.77, 20.32], [2.85, 0.0, 20.32], [5.7, 8.66, 20.32], [1.35, 4.26, 21.55], [4.48, 1.52, 21.67], [4.08, 7.29, 21.83], [1.5, 10.03, 21.95], [5.7, 0.0, 23.18], [5.7, 5.77, 23.18], [2.85, 2.89, 23.18], [4.2, 10.03, 24.4], [1.62, 7.29, 24.53], [1.26, 1.48, 24.69], [4.35, 4.26, 24.78], [2.93, 5.84, 26.02], [2.76, 11.41, 26.07], [5.68, 8.63, 26.02], [1.27, 4.38, 27.1], [4.53, 1.4, 27.23], [4.18, 7.27, 27.59], [1.33, 10.0, 27.78], [5.55, 0.14, 29.02], [0.42, 6.01, 29.02], [2.86, 2.91, 28.43], [1.81, 1.21, 30.0], [3.78, 4.74, 30.01], [3.04, 0.24, 48.21], [1.89, 9.86, 48.8], [0.57, 9.87, 46.82], [4.87, 0.24, 46.75], [3.41, 0.25, 44.85], [1.99, 9.87, 44.88], [0.57, 9.87, 42.98], [4.86, 0.25, 42.98], [3.42, 0.25, 41.08], [2.01, 9.87, 41.08], [0.57, 9.87, 39.19], [4.86, 0.25, 39.19], [3.42, 0.25, 37.3], [2.01, 9.87, 37.3], [0.56, 9.88, 35.44], [4.83, 0.24, 35.37], [3.37, 0.23, 33.44], [2.03, 9.84, 33.56], [0.24, 9.81, 32.09], [4.78, 0.17, 31.5], [3.04, 4.09, 48.21], [1.89, 2.16, 48.8], [0.57, 2.17, 46.82], [4.87, 4.09, 46.75], [3.41, 4.1, 44.85], [1.99, 2.17, 44.88], [0.57, 2.17, 42.98], [4.86, 4.1, 42.98], [3.42, 4.1, 41.08], [2.01, 2.17, 41.08], [0.57, 2.17, 39.19], [4.86, 4.1, 39.19], [3.42, 4.1, 37.3], [2.01, 2.17, 37.3], [0.55, 2.16, 35.44], [4.87, 4.1, 35.42], [3.39, 4.1, 33.57], [2.0, 2.17, 33.57], [0.47, 2.03, 31.8], [4.98, 4.12, 31.81], [3.04, 7.94, 48.21], [1.89, 6.01, 48.8], [0.57, 6.02, 46.82], [4.87, 7.94, 46.75], [3.41, 7.95, 44.85], [1.99, 6.02, 44.88], [0.57, 6.02, 42.98], [4.86, 7.95, 42.98], [3.42, 7.95, 41.08], [2.01, 6.02, 41.08], [0.57, 6.02, 39.19], [4.86, 7.95, 39.19], [3.42, 7.95, 37.3], [2.01, 6.02, 37.3], [0.59, 6.04, 35.4], [4.87, 7.95, 35.43], [3.49, 7.94, 33.5], [2.05, 6.05, 33.5], [0.52, 6.2, 31.72], [4.71, 7.98, 31.5]], "relaxed_positions_A": [[4.33, 10.2, 7.2], [1.54, 7.04, 7.25], [2.51, 6.18, 9.16], [3.22, 11.06, 9.25], [0.02, 8.53, 8.56], [1.35, 4.26, 10.12], [4.47, 1.53, 10.25], [4.18, 7.36, 10.4], [1.33, 9.95, 10.49], [0.01, 0.02, 11.78], [5.69, 5.77, 11.77], [2.84, 2.9, 11.76], [4.2, 10.03, 13.0], [1.62, 7.29, 13.12], [1.23, 1.52, 13.27], [4.35, 4.26, 13.39], [2.85, 5.77, 14.62], [2.85, 0.0, 14.62], [5.7, 8.66, 14.62], [1.35, 4.26, 15.85], [4.48, 1.52, 15.97], [4.08, 7.29, 16.12], [1.5, 10.03, 16.24], [5.7, 0.0, 17.47], [5.7, 5.77, 17.47], [2.85, 2.89, 17.47], [4.2, 10.03, 18.7], [1.62, 7.29, 18.82], [1.23, 1.52, 18.97], [4.35, 4.26, 19.09], [2.85, 5.77, 20.32], [2.85, 0.0, 20.32], [5.7, 8.66, 20.32], [1.35, 4.26, 21.55], [4.48, 1.52, 21.67], [4.08, 7.29, 21.83], [1.5, 10.03, 21.95], [5.7, 0.0, 23.18], [5.7, 5.77, 23.18], [2.85, 2.89, 23.18], [4.2, 10.03, 24.4], [1.62, 7.29, 24.53], [1.26, 1.48, 24.69], [4.36, 4.26, 24.79], [2.92, 5.83, 26.02], [2.76, 11.41, 26.08], [5.68, 8.63, 26.02], [1.26, 4.37, 27.09], [4.54, 1.4, 27.23], [4.16, 7.27, 27.58], [1.34, 9.99, 27.78], [5.55, 0.14, 29.03], [0.39, 5.99, 29.0], [2.87, 2.91, 28.43], [1.82, 1.21, 30.0], [3.76, 4.74, 30.03], [3.05, 0.24, 48.23], [1.9, 9.86, 48.82], [0.58, 9.87, 46.84], [4.88, 0.24, 46.78], [3.42, 0.25, 44.87], [2.0, 9.87, 44.9], [0.58, 9.87, 43.0], [4.87, 0.25, 43.0], [3.43, 0.25, 41.11], [2.02, 9.87, 41.11], [0.58, 9.87, 39.22], [4.87, 0.25, 39.22], [3.43, 0.25, 37.32], [2.02, 9.87, 37.32], [0.56, 9.88, 35.46], [4.84, 0.24, 35.38], [3.37, 0.24, 33.45], [2.03, 9.84, 33.57], [0.24, 9.81, 32.11], [4.8, 0.18, 31.52], [3.05, 4.09, 48.23], [1.9, 2.16, 48.82], [0.58, 2.17, 46.84], [4.88, 4.09, 46.78], [3.42, 4.1, 44.87], [2.0, 2.17, 44.9], [0.58, 2.17, 43.0], [4.87, 4.1, 43.0], [3.43, 4.1, 41.11], [2.02, 2.17, 41.11], [0.58, 2.17, 39.22], [4.87, 4.1, 39.22], [3.43, 4.1, 37.32], [2.02, 2.17, 37.32], [0.56, 2.16, 35.46], [4.88, 4.1, 35.44], [3.41, 4.1, 33.58], [2.01, 2.18, 33.58], [0.49, 2.05, 31.8], [4.99, 4.11, 31.82], [3.05, 7.94, 48.23], [1.9, 6.01, 48.82], [0.58, 6.02, 46.84], [4.88, 7.94, 46.78], [3.42, 7.94, 44.87], [2.0, 6.02, 44.9], [0.58, 6.02, 43.0], [4.87, 7.95, 43.0], [3.43, 7.94, 41.11], [2.02, 6.02, 41.11], [0.58, 6.02, 39.22], [4.87, 7.95, 39.22], [3.43, 7.94, 37.32], [2.02, 6.02, 37.32], [0.6, 6.03, 35.41], [4.87, 7.94, 35.44], [3.49, 7.95, 33.51], [2.06, 6.05, 33.51], [0.54, 6.2, 31.69], [4.72, 7.98, 31.52]], "largest_force_eV_per_A": 0.02}, "notes_on_the_results": {"warnings": ["ZnIn₂Se₄'s bare levels, and so the dipole, are those of its partly filled plane, and may be far from a real surface's. So may the line-up, where the crystals hardly bond."]}, "run_times": ["structure search with the learned potential PET-MAD and D3 (116 atoms): 175 s on 16 vCPUs (Intel Xeon).", "r²SCAN+rVV10 potentials and edges of a bulk crystal in our DFT code, 2 runs (2 to 7 atoms): 3 to 6 s each on 16 vCPUs (AMD EPYC).", "HSE06 band edges of a bulk crystal in our DFT code, 2 runs (2 to 7 atoms): 8 to 12 s each on 16 vCPUs (AMD EPYC, Intel Xeon).", "r²SCAN+rVV10 relaxation of a slab in our DFT code, 3 runs (56 to 116 atoms): 29 to 424 s each on 16 vCPUs (AMD EPYC, Intel Xeon).", "r²SCAN+rVV10 single point of a slab in our DFT code, 3 runs (56 to 116 atoms): 16 to 156 s each on 16 vCPUs (AMD EPYC, Intel Xeon)."]}